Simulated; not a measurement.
{"series": "Adsorption of chlorinating gases on Ru(0001), with a quarter layer of O in hcp hollows (2×2)", "what_changes": "the gas", "about": "These values are gathered from the members' own records, and the series may have further members that aren't given here. A pair of members is compared in the methods that have both. The methods disagree on it if two put it in opposite orders, each by more than any stated margin, and it's otherwise too close to tell if one is within that margin. Signs are counted likewise. A percentage is null where the mean size is within the margin. Agreement between methods doesn't show that they're right.", "quantities": [{"quantity": "adsorption energy, in eV", "methods_and_checks": ["Plane-wave PAW DFT, with one adsorbate in a periodic slab's cell. A learned potential proposed the poses, r²SCAN+rVV10 relaxed the best, and the other functionals took its lowest structure, which they relaxed again on metals and left as it was elsewhere, so another form may be lower in them. Each value is for the lowest structure found in which the adsorbate stays whole, counted from the clean slab and the free adsorbate, and is negative for binding. A member that reacted in every start, or in effect in its lowest structure, is missing. Reactions weren't searched for and no barrier was calculated, so a member with no remark on a lower product may be only metastable too. Members can also differ in their cell, as each one's coverage shows, and unlike surfaces in their slab's thickness and in how fully they're ended."], "members": [{"member": "HCl", "note": "1.0 per nm²; Cl bonded to the surface's Ru at 2.56 Å, hydrogen-bonded; the search also met a lower product of a reaction, at -1.74 eV in r²SCAN+rVV10; its class is unchecked against measurements", "r²SCAN+rVV10": -0.74, "rev-vdW-DF2": -0.62, "vdW-DF2": -0.4, "RPBE": -0.08}, {"member": "BCl3", "note": "1.0 per nm²; B bonded to the surface's Ru at 2.17 Å; the search also met a lower product of a reaction, at -2.85 eV in r²SCAN+rVV10; its class is unchecked against measurements", "r²SCAN+rVV10": -1.09, "rev-vdW-DF2": -0.88, "vdW-DF2": -0.08}, {"member": "SOCl2", "note": "1.0 per nm²; O bonded to the surface's Ru at 2.22 Å; the search also met a lower product of a reaction, at -5.49 eV in r²SCAN+rVV10; its class is unchecked against measurements", "r²SCAN+rVV10": -0.94, "rev-vdW-DF2": -0.76, "vdW-DF2": -0.58}], "agreement": {"margin": 0.05, "all methods": {"on_each_member's_sign": {"agree": 3, "disagree": 0}, "on_each_pair's_order": {"agree": 1, "disagree": 2}}, "rev-vdW-DF2 against r²SCAN+rVV10": {"on_each_member's_sign": {"agree": 3, "disagree": 0}, "on_each_pair's_order": {"agree": 3, "disagree": 0}, "mean_difference": 0.17, "mean_absolute_difference_as_percent_of_the_mean_size": 18.4, "mean_absolute_difference_in_changes_between_members_as_percent_of_their_mean_size": 25.7}, "vdW-DF2 against r²SCAN+rVV10": {"on_each_member's_sign": {"agree": 3, "disagree": 0}, "on_each_pair's_order": {"agree": 1, "disagree": 2}, "mean_difference": 0.57, "mean_absolute_difference_as_percent_of_the_mean_size": 61.7, "mean_absolute_difference_in_changes_between_members_as_percent_of_their_mean_size": 191.4}}}]}